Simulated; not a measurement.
{"series": "The size of Ta on a site of Ga in crystals with a gap, at the charge +2", "what_changes": "the host", "about": "These values are gathered from the members' own records, and the series may have further members that aren't given here. A pair of members is compared in the methods that have both. The methods disagree on it if two put it in opposite orders, each by more than any stated margin, and it's otherwise too close to tell if one is within that margin. Signs are counted likewise. A percentage is null where the mean size is within the margin. Agreement between methods doesn't show that they're right.", "quantities": [{"quantity": "the relaxation volume with the Fermi level tied to the conduction band's edge, in Å³", "methods_and_checks": ["Plane-wave PAW DFT, from supercells' stresses, with each method on its own lattice. Against measurements, and as a share of their mean size, HSE06 missed the volumes of 12 dopants in Si, Ge, GaAs and diamond by 20% on average, the pressure shifts of 16 levels in Si, Ge, GaAs and InP by 19%, and the traceless dipoles of 6 defects in Si and diamond by 26%, with every clear sign right. Most of those levels' shifts are largely the band's own. No other host was checked, and so no oxide or nitride."], "members": [{"member": "In0.5Ga0.5As ordered in (001) planes", "HSE06": 45.0, "DD-r²SCAN": 43.9, "r²SCAN": 43.0}, {"member": "crystalline InGaZnO4 with Ga and Zn ordered", "HSE06": 20.1, "DD-r²SCAN": 19.6, "r²SCAN": 19.1}, {"member": "wurtzite GaN", "HSE06": 18.9, "DD-r²SCAN": 18.7, "r²SCAN": 18.5, "HSEsol": 18.3}, {"member": "zinc-blende GaAs", "HSE06": 49.6, "DD-r²SCAN": 48.7, "r²SCAN": 47.9}, {"member": "β-Ga2O3", "HSE06": 20.9, "DD-r²SCAN": 20.6, "r²SCAN": 20.2}], "agreement": {"margin": 0.7, "all methods": {"on_each_member's_sign": {"agree": 5, "disagree": 0}, "on_each_pair's_order": {"agree": 9, "disagree": 0, "too_close_to_tell": 1}}, "DD-r²SCAN against HSE06": {"on_each_member's_sign": {"agree": 5, "disagree": 0}, "on_each_pair's_order": {"agree": 10, "disagree": 0}, "mean_difference": -0.6, "mean_absolute_difference_as_percent_of_the_mean_size": 1.9, "mean_absolute_difference_in_changes_between_members_as_percent_of_their_mean_size": 2.8}, "r²SCAN against HSE06": {"on_each_member's_sign": {"agree": 5, "disagree": 0}, "on_each_pair's_order": {"agree": 9, "disagree": 0, "too_close_to_tell": 1}, "mean_difference": -1.16, "mean_absolute_difference_as_percent_of_the_mean_size": 3.8, "mean_absolute_difference_in_changes_between_members_as_percent_of_their_mean_size": 4.9}}}]}